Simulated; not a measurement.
{"formula": "Ba2In(OH)7", "space_group": "C2/c", "property": "orbital make-up of the electronic states", "method": {"name": "r²SCAN, with Löwdin's projections of the states", "program": "our DFT code", "known_error": "In our tests on 61 crystals, our DFT code and VASP agreed within 0.05 eV on a centre and 1 point on a share nine times in ten, but another choice of orbitals often changes a share by 10 to 60% of itself, and typically moves a centre by 0.1 eV, or by 0.3 for an early metal's d and 0.7 for a metal's p."}, "notes": ["Our DFT code projects the states on free atoms' orbitals, made orthogonal by Löwdin's method, and our own script averages over energy, so counts and shares are approximate.", "A shell's centre is the mean energy of the middle 80% of its filled states, over all its element's atoms, and its marks are the means around their 10% and 90% points. Its count includes its share of the bonds, so a formally empty shell has one too.", "What a shell has below the lowest energy that is counted, as in the 2s bands of N, O and F, is left out, so its count can be short.", "Energies are from the valence-band top, and states are counted down to −12 eV, or −17 for Ba 5p and In 5s. A shell may have gaps between its marks, so its centre is a mean and needn't be a level. Weight in a distant band can pull a mark far out, and the centre too.", "The shares of the highest filled and the lowest empty state are means over any states that are degenerate with them. Those within 0.3 eV can differ, since a flatter band nearby can outweigh that state.", "The empty d shell of Ba is projected on for the shares, and not for the counts.", "The d shell of Ba is wide enough to take in part of the neighbours' states, so its weight in the filled states can be too high.", "These states are calculated without spin–orbit coupling, which would split Ba 5p and In 5p.", "The remaining notes are on the crystal's structure and ground state.", "The gap in r²SCAN is typically 20 to 30% too narrow, by our tests."], "caution": "Some of these results are doubtful; see the notes after them.", "values": {"filled_shells": {"Ba 5p": {"electrons_per_atom": 5.9, "centre_eV": -9.86, "lower_mark_eV": -10.0, "upper_mark_eV": -8.9}, "In 5s": {"electrons_per_atom": 0.6, "centre_eV": -4.59, "lower_mark_eV": -5.5, "upper_mark_eV": -2.7}, "In 5p": {"electrons_per_atom": 0.8, "centre_eV": -3.02, "lower_mark_eV": -6.0, "upper_mark_eV": -1.4}, "O 2p": {"electrons_per_atom": 5.2, "centre_eV": -1.84, "lower_mark_eV": -5.0, "upper_mark_eV": -0.2}, "H 1s": {"electrons_per_atom": 0.3, "centre_eV": -4.64, "lower_mark_eV": -6.1, "upper_mark_eV": -3.4}}, "shares_within_0.3_eV_of_the_valence_band_top_percent": {"O 2p": 95, "Ba 5d": 2, "the rest": 4}, "shares_within_0.3_eV_of_the_conduction_band_bottom_percent": {"In 5s": 12, "H 1s": 12, "O 2p": 9, "Ba 5d": 1, "the rest": 65}, "shares_of_the_highest_filled_state_percent": {"O 2p": 95, "Ba 5d": 1, "the rest": 5}, "shares_of_the_lowest_empty_state_percent": {"H 1s": 12, "In 5s": 12, "O 2p": 7, "Ba 5d": 1, "the rest": 69}}, "structure": {"cell": {"a": 11.824, "b": 6.407, "c": 10.553, "beta": 98.83}, "sites": [["Ba", "8f", 0.1216, 0.1927, 0.6341], ["In", "4c", 0.25, 0.25, 0], ["O", "4e", 0, 0.5, 0.25], ["O", "8f", 0.1021, 0.0634, 0.9013], ["O", "8f", 0.1697, 0.4572, 0.4578], ["O", "8f", 0.189, 0.2147, 0.1851], ["H", "4e", 0, 0.3498, 0.25], ["H", "8f", 0.1079, 0.4802, 0.3855], ["H", "8f", 0.1336, 0.0569, 0.3634], ["H", "8f", 0.1354, 0.3257, 0.1943]], "relaxed_in": "r²SCAN", "starting_structure": "a guess, made by putting other elements into another crystal's structure, and relaxing or resizing it with learned potentials"}, "ground_state": {"method": "r²SCAN", "program": "our DFT code", "energy_above_hull_meV_per_atom": 0, "magnetic_order": "none"}, "notes_on_the_results": {"notes": ["The highest energy at which Ba 5p holds most of the states is −9.69 eV, and the next band begins 4.00 eV above that.", "The rest of the states lies in shells that aren't named, such as most elements' outer s, or in no orbital, as between the atoms. At the conduction-band bottom it is so large that the named shells are a poor description. Most metals' empty p shells aren't projected on, so their neighbours' counts and shares take in part of that weight."]}, "run_times": {"this_property": ["Our DFT code, r²SCAN single point with density of states, 2 runs (34 atoms, 75 k-points, 600-point k-mesh for the density of states): 50 to 65 s each on 16 vCPUs.", "Of these, the runs added for the analysis of the shells (methods run: r²SCAN) used 17 vCPU-minutes.", "Of these, the runs added for the analysis of the band edges (methods run: r²SCAN) used 13 vCPU-minutes.", "A calculation may also rest on runs that weren't added for it."]}}